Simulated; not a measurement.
{"material": "I4/m Ba₂CaWO₆(001) on I4/mmm Ba₂ZnN₂(001)", "family": "junctions of semiconductors and insulators", "design": {"substrate": "Ba2ZnN2", "film": "Ba2CaWO6", "fit": 1}, "method": "One abrupt interface between two stoichiometric slabs in vacuum, at 0 K, with the film strained to the substrate. Indices are on the axes of each space group's standard setting. Each crystal was relaxed beforehand in r²SCAN+rVV10 in VASP. The learned potential PET-MAD ranked its faces and endings, and with D3 chose the arrangement, and but for magnetic metals and some other magnets set the film's thinning and inner displacements and each slab's far face, which DFT holds as they are. r²SCAN+rVV10 in our DFT code (PAW, 480 eV, dipole correction) relaxed up to 6 Å on each side of the interface, and the same atoms of each slab alone, for up to three pairs of endings. The values are those of the pair with the highest work of separation less the cost of its two cuts, which is the potential's less what the bare slabs gain in DFT. Band edges are those of the unstrained bulk crystals in HSE06, plus any spin–orbit shift from r²SCAN in VASP, lined up by the atoms' potentials in each slab's middle, and followed to the interface along any field there.", "check_against_measurements": {"summary": "The valence offsets were compared with published measurements on 103 pairs, whatever face was measured, and the conduction offsets on 40, many of them derived from measured gaps. They were 0.91 and 0.93 eV off (root mean square). Half of the valence offsets were within 0.38 eV, but 19 missed by over 1 eV, and the worst by 3.9 eV. Sorted afterwards, those with a face that is said to be made neutral by a partly filled plane, or with a warning of a field, did no better than predicting no change, and those with a gap of over 6 eV were about 1.2 eV off. The work and the dipole are unchecked. About a fifth of the library was added after this comparison: most of its magnets, ordered alloys and semimetals, every crystal of over 24 atoms, and those with Pr, Nd or a noble gas.", "properties": {"valence offset": {"bar": "missed, with a mean error in a change of 0.92 eV, against a bar of 0.35 and 1.76 for predicting no change", "least_change_taken_as_resolved": "0.95 eV"}, "conduction offset": {"bar": "missed, with a mean error in a change of 0.70 eV, against a bar of 0.35 and 1.42 for predicting no change", "least_change_taken_as_resolved": "0.95 eV"}}}, "known_limit": "Our DFT code often warns that a k-mesh, which is shifted off Γ, lacks the crystal's symmetry. For 107 bulk crystals with that warning, the HSE06 gaps were within 0.1 eV of VASP's. Its effect on the slabs is untested.", "warnings": ["Nothing tests how far the two crystals would react in time, or whether this interface could be grown. Other faces, endings or oxygen contents can give very different values."], "caution": "Some of these results are doubtful; see the notes after them.", "substrate": {"formula": "Ba2ZnN2", "space_group": "I4/mmm", "lattice_lengths_A": [4.146, 4.146, 12.914], "face": "(001)", "cells_in_the_ending": 1, "outer_planes_before_relaxing": "BaN, Zn at 2.0 Å", "on_the_relaxed_bare_face": "each element's outermost atom lies at a depth of 0.0 Å for Ba, 0.3 Å for N and 2.1 Å for Zn", "hse06_gap_eV": 1.18, "r2scan_rvv10_gap_without_spin_orbit_coupling_eV": 0.67, "spin_orbit_coupling_included": true, "bare_ionisation_energy_eV": 1.69, "bare_electron_affinity_eV": 0.5}, "film": {"formula": "Ba2CaWO6", "space_group": "I4/m", "lattice_lengths_A": [5.925, 5.925, 8.382], "face": "(001)", "cells_in_the_ending": 1, "outer_planes_before_relaxing": "CaWO₄, Ba₂O at 2.0 Å, O at 2.3 Å", "on_the_relaxed_bare_face": "each element's outermost atom lies at a depth of 0.0 Å for Ca, 0.2 Å for O, 0.4 Å for W and 2.2 Å for Ba", "note": "The lattice lengths are the unstrained crystal's, and the bare levels the strained film's.", "hse06_gap_eV": 4.25, "r2scan_rvv10_gap_without_spin_orbit_coupling_eV": 3.27, "spin_orbit_coupling_included": true, "bare_ionisation_energy_eV": 6.24, "bare_electron_affinity_eV": 2.0}, "fit": "1 cell of Ba₂CaWO₆(001) on 2 of Ba₂ZnN₂(001), with [010] along [1-10], in 34.4 Å² and 90 atoms; the film is strained by −1.0% and −1.0% in the plane and +0.8% along its normal", "values": {"valence_offset_eV": -1.85, "conduction_offset_eV": 1.21, "work_of_separation_J_per_m2": 2.63, "shortest_distance_across_A": 1.97, "interface_dipole_eV": 2.71, "alignment": "straddling (type I), with the lower conduction edge in Ba₂ZnN₂ and the higher valence edge in Ba₂ZnN₂"}, "standard_errors": {}, "definitions": {"valence_offset_eV": "The film's valence edge less the substrate's.", "conduction_offset_eV": "The film's conduction edge less the substrate's.", "work_of_separation_J_per_m2": "The energy to part the interface into two relaxed slabs, with the film still strained.", "shortest_distance_across_A": "The shortest distance between an atom of the substrate and one of the film.", "interface_dipole_eV": "How far joining raises the film's levels against the substrate's, from where a common vacuum level puts them."}, "search": ["the learned potential PET-MAD, with D3's dispersion, relaxed 32 placings of 2 pairs of endings, and has a work of separation of 2.48 J/m² for this one", "Ba₂ZnN₂ ends, before relaxing and in one cell of its face, in BaN, Zn at 2.0 Å", "Ba₂CaWO₆ ends, before relaxing and in one cell of its face, in CaWO₄, Ba₂O at 2.0 Å, O at 2.3 Å"], "other_endings": ["in the same DFT with Ba₂CaWO₆ ending in Ba₂O, O at 0.3 Å, CaWO₄ at 2.3 Å, which ranks 1.12 J/m² behind: valence offset −2.80 eV, conduction offset +0.27 eV, dipole +0.71 eV and work of separation 1.50 J/m², with a bare ionisation energy of 5.19 eV for Ba₂CaWO₆ and O–Ba nearest across (its joined cell's furthest atom, of Ba, moved 0.16 Å; less sure, for a field in a slab and states deep in a bare slab's gap)"], "bonding": "shortest distance across 1.97 Å (W–N, the film's atom first); contacts within 1.17 times their covalent radii and 0.7 Å of both atoms' shortest: W–N 2.9 per nm² at 1.97 Å, Ca–N 2.9 per nm² at 2.41 Å, O–Ba 23.3 per nm² at 2.74–2.86 Å", "structure": {"cell_A": [[4.146, 4.146, 0.0], [-4.146, 4.146, 0.0], [0.0, 0.0, 60.48]], "symbols": "Ba N Zn N Ba Ba N Zn N Ba Ba N Zn N Ba Ba N Zn N Ba Ba N Zn N Ba Ba N Zn N Ba Ba N Zn N Ba Ba N Zn N Ba O Ba Ba O Ca W O O O O O Ba Ba O Ca W O O O O O Ba Ba O Ca W O O O O O Ba Ba O Ca W O O O O O Ba Ba O Ca W O O O O", "substrate_atoms": 40, "positions_from_the_learned_potential_A": [[-4.14, 4.14, 7.9], [-2.06, 6.22, 8.29], [-2.07, 6.22, 10.09], [2.07, 2.08, 11.91], [4.14, 4.14, 12.05], [2.07, 2.07, 14.48], [4.15, 4.15, 14.67], [0.0, 0.0, 16.49], [0.0, 0.0, 18.31], [2.07, 2.07, 18.5], [0.0, 0.0, 20.94], [2.07, 2.07, 21.12], [2.07, 2.07, 22.95], [2.07, 2.07, 24.77], [4.15, 4.15, 24.95], [2.07, 2.08, 27.4], [4.14, 4.15, 27.71], [4.13, 4.16, 29.51], [-0.02, 0.02, 31.36], [2.06, 2.1, 31.57], [0.01, 4.14, 7.9], [-2.06, 2.07, 8.29], [-2.07, 2.07, 10.09], [-2.08, 2.08, 11.91], [-0.0, 4.14, 12.05], [-2.07, 2.07, 14.48], [-0.0, 4.15, 14.67], [0.0, 4.15, 16.49], [0.0, 4.15, 18.31], [2.07, 6.22, 18.5], [0.0, 4.15, 20.94], [2.07, 6.22, 21.12], [-2.07, 2.07, 22.95], [-2.07, 2.07, 24.77], [-0.0, 4.15, 24.95], [-2.07, 2.08, 27.4], [0.02, 4.12, 27.42], [-0.0, 4.16, 29.23], [-0.04, 4.22, 30.99], [-2.1, 2.1, 31.57], [-0.4, 4.21, 52.58], [-1.99, 6.17, 52.3], [-2.0, 2.25, 52.29], [-4.09, 4.15, 52.22], [0.0, 4.2, 50.34], [-0.02, 0.05, 50.29], [-2.27, 3.88, 50.19], [2.24, 4.52, 50.35], [0.31, 1.94, 50.32], [-0.34, 6.45, 50.25], [-0.08, 0.08, 48.36], [-2.09, 2.1, 48.12], [2.05, 2.1, 48.13], [-0.01, 4.18, 47.98], [-0.02, 0.04, 46.06], [-0.02, 4.18, 46.06], [1.89, 4.12, 46.06], [-1.93, 4.24, 46.06], [0.04, 6.09, 46.06], [-0.09, 2.27, 46.06], [-0.02, 4.18, 44.13], [2.05, 2.11, 43.95], [-2.1, 2.11, 43.95], [-0.02, 0.04, 43.77], [-0.02, 4.18, 41.84], [-0.02, 0.04, 41.84], [-2.26, 4.12, 41.84], [2.21, 4.24, 41.84], [0.04, 1.94, 41.84], [-0.09, 6.42, 41.84], [-0.02, 0.04, 39.91], [-2.1, 2.11, 39.73], [2.05, 2.11, 39.73], [-0.02, 4.18, 39.55], [-0.02, 0.04, 37.6], [-0.02, 4.18, 37.62], [1.88, 3.97, 37.62], [-1.93, 4.39, 37.62], [0.18, 6.08, 37.61], [-0.23, 2.28, 37.63], [-0.02, 4.17, 35.7], [2.05, 2.1, 35.54], [-2.09, 2.1, 35.54], [-0.02, 0.05, 35.3], [-0.02, 4.18, 33.38], [-0.02, 0.03, 33.33], [-2.25, 4.11, 33.42], [2.21, 4.25, 33.41], [0.04, 1.95, 33.4], [-0.09, 6.41, 33.43]], "relaxed_positions_A": [[-4.14, 4.14, 7.9], [-2.06, 6.22, 8.29], [-2.07, 6.22, 10.09], [2.07, 2.08, 11.91], [4.14, 4.14, 12.05], [2.07, 2.07, 14.48], [4.15, 4.15, 14.67], [0.0, 0.0, 16.49], [0.0, 0.0, 18.31], [2.07, 2.07, 18.5], [0.0, 0.0, 20.94], [2.07, 2.07, 21.12], [2.07, 2.07, 22.95], [2.07, 2.07, 24.77], [4.15, 4.15, 24.95], [2.07, 2.08, 27.42], [4.14, 4.15, 27.77], [4.14, 4.16, 29.56], [-0.02, 0.03, 31.4], [2.05, 2.1, 31.58], [0.01, 4.14, 7.9], [-2.06, 2.07, 8.29], [-2.07, 2.07, 10.09], [-2.08, 2.08, 11.91], [-0.0, 4.14, 12.05], [-2.07, 2.07, 14.48], [0.0, 4.15, 14.67], [0.0, 4.15, 16.49], [0.0, 4.15, 18.31], [2.07, 6.22, 18.5], [0.0, 4.15, 20.94], [2.07, 6.22, 21.12], [-2.07, 2.07, 22.95], [-2.07, 2.07, 24.77], [0.0, 4.15, 24.95], [-2.08, 2.08, 27.42], [0.0, 4.14, 27.43], [-0.01, 4.16, 29.24], [-0.02, 4.18, 31.01], [-2.09, 2.1, 31.58], [-0.39, 4.2, 52.62], [-1.99, 6.16, 52.34], [-1.99, 2.24, 52.33], [-4.09, 4.14, 52.25], [0.0, 4.19, 50.37], [-0.02, 0.04, 50.33], [-2.27, 3.87, 50.23], [2.24, 4.52, 50.38], [0.31, 1.94, 50.35], [-0.34, 6.44, 50.29], [-0.08, 0.07, 48.39], [-2.09, 2.1, 48.16], [2.05, 2.1, 48.16], [-0.01, 4.17, 48.02], [-0.02, 0.03, 46.09], [-0.02, 4.18, 46.09], [1.89, 4.11, 46.09], [-1.93, 4.24, 46.09], [0.04, 6.08, 46.1], [-0.08, 2.27, 46.1], [-0.02, 4.18, 44.16], [2.05, 2.1, 43.98], [-2.09, 2.1, 43.98], [-0.02, 0.03, 43.8], [-0.02, 4.18, 41.87], [-0.02, 0.03, 41.87], [-2.26, 4.11, 41.87], [2.22, 4.24, 41.87], [0.04, 1.94, 41.87], [-0.08, 6.41, 41.87], [-0.02, 0.03, 39.94], [-2.09, 2.1, 39.76], [2.05, 2.1, 39.76], [-0.02, 4.18, 39.58], [-0.02, 0.03, 37.63], [-0.02, 4.18, 37.66], [1.88, 3.93, 37.65], [-1.92, 4.43, 37.65], [0.23, 6.08, 37.65], [-0.27, 2.27, 37.65], [-0.02, 4.17, 35.73], [2.05, 2.1, 35.56], [-2.09, 2.1, 35.56], [-0.02, 0.03, 35.34], [-0.02, 4.17, 33.42], [-0.02, 0.03, 33.37], [-2.25, 4.09, 33.45], [2.21, 4.26, 33.45], [0.06, 1.94, 33.45], [-0.1, 6.4, 33.46]], "largest_force_eV_per_A": 0.022}, "notes_on_the_results": {"warnings": ["The slab of Ba₂ZnN₂ carries a field, by which its levels are put 0.13 eV lower at the interface than in its middle. The values are less sure for that.", "Alone, the slab of Ba₂ZnN₂ has states deep in its gap, as a face that isn't fully reconstructed does. Its bare levels, the dipole and the work may therefore be far from a real surface's, and so may the line-up where the crystals hardly bond."]}, "run_times": ["structure search with the learned potential PET-MAD and D3 (90 atoms): 197 s on 16 vCPUs (AMD EPYC).", "r²SCAN+rVV10 potentials and edges of a bulk crystal in our DFT code, 2 runs (5 to 10 atoms): 5 to 16 s each on 16 vCPUs (AMD EPYC, Intel Xeon).", "HSE06 band edges of a bulk crystal in our DFT code, 2 runs (5 to 10 atoms): 9 to 11 s each on 16 vCPUs (AMD EPYC, Intel Xeon).", "r²SCAN+rVV10 relaxation of a slab in our DFT code, 3 runs (40 to 90 atoms): 349 to 3,328 s each on 16 vCPUs (Intel Xeon).", "r²SCAN+rVV10 single point of a slab in our DFT code, 3 runs (40 to 90 atoms): 126 to 622 s each on 16 vCPUs (Intel Xeon).", "r²SCAN+rVV10 relaxation of a slab in our DFT code, 2 runs (50 atoms): 81 to 104 s each on 16 vCPUs (Intel Xeon).", "r²SCAN+rVV10 single point of a slab in our DFT code, 2 runs (50 atoms): 23 to 27 s each on 16 vCPUs (AMD EPYC, Intel Xeon)."]}